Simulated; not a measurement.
{"series": "Competing phases: perovskite BaTiO₃ with 1 M for Ba in 8 formula units, stress-free", "what_changes": "M", "about": "These values are gathered from the members' own records, and the series may have further members that aren't given here. A pair of members is compared in the methods that have both. The methods disagree on it if two put it in opposite orders, each by more than any stated margin, and it's otherwise too close to tell if one is within that margin. Signs are counted likewise. A percentage is null where the mean size is within the margin. Agreement between methods doesn't show that they're right.", "quantities": [{"quantity": "its energy over the compounds into which it could split, in meV per formula unit", "methods_and_checks": ["DFT in VASP at 0 K, in small ordered cells, from structures that the learned potential PET-MAD proposed. Each functional has its own relaxations, but for HSE06, which is on the r²SCAN+rVV10 structures. For such cells it has no check against measurements. A doped cell is one arrangement in one shape of cell, either of which can decide the sign of a change."], "members": [{"member": "Ca", "r²SCAN+rVV10": 65.0, "PBEsol": 57.4, "LDA": 66.5, "HSE06": 58.0}, {"member": "Pb", "r²SCAN+rVV10": 9.3, "PBEsol": 7.1, "LDA": 5.3, "HSE06": 17.4}], "agreement": {"margin": 1.5, "all methods": {"on_each_member's_sign": {"agree": 2, "disagree": 0}, "on_each_pair's_order": {"agree": 1, "disagree": 0}}, "PBEsol against r²SCAN+rVV10": {"on_each_member's_sign": {"agree": 2, "disagree": 0}, "on_each_pair's_order": {"agree": 1, "disagree": 0}, "mean_difference": -4.9, "mean_absolute_difference_as_percent_of_the_mean_size": 13.2, "mean_absolute_difference_in_changes_between_members_as_percent_of_their_mean_size": 9.7}, "LDA against r²SCAN+rVV10": {"on_each_member's_sign": {"agree": 2, "disagree": 0}, "on_each_pair's_order": {"agree": 1, "disagree": 0}, "mean_difference": -1.25, "mean_absolute_difference_as_percent_of_the_mean_size": 7.4, "mean_absolute_difference_in_changes_between_members_as_percent_of_their_mean_size": 9.9}, "HSE06 against r²SCAN+rVV10": {"on_each_member's_sign": {"agree": 2, "disagree": 0}, "on_each_pair's_order": {"agree": 1, "disagree": 0}, "mean_difference": 0.55, "mean_absolute_difference_as_percent_of_the_mean_size": 20.3, "mean_absolute_difference_in_changes_between_members_as_percent_of_their_mean_size": 27.1}}}]}